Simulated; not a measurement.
{"property": "segregation of a dopant, solute or vacancy to a planar fault", "host": "SiC", "host_structure": "4H", "fault": "stacking fault (4,1) on (0 0 0 1)", "guest": "O on a site of Si, neutral", "series": ["Guests on sites of Si at the stacking fault (4,1) on (0 0 0 1) in 4H-SiC"], "definition": "A segregation energy is that of the cell with the guest at a site, less that with it at the reference, 10.4 Å from the fault's middle. A negative one means that the fault binds the guest. The fault's numbers are Zhdanov's, counted towards the Si face. The record is for this charge alone, which needn't be the stable one. The perfect crystal has two unlike sites, and the reference is the lower, which is hexagonal. Far from the fault the cubic one lies 0.017 eV higher in r²SCAN, and that much of such a site's energy isn't the fault's doing.", "method": "r²SCAN, with plane waves and PAW, in a fixed periodic cell of 216 sites, in which the faults lie 23 Å apart and the guest 10.7 Å from its images. The learned potential PET-MAD, which knows no charge, relaxed 24 starts, with the guest or its neighbours pushed off each site. r²SCAN relaxed every atom, from each ideal site and from a form off it, and from six pushes of the guest or a neighbour, shaken and without symmetry. The plane waves faded out smoothly about a cutoff of 540 eV, with Gaussian smearing of 0.01 eV, and energies are taken to zero width. The k-mesh was 2×2×1, shifted off Γ. The DFT code's search for lower electronic states ran on each final structure, and included magnetic ones. HSE06 and PBEsol repeated the main sites as single points on r²SCAN's structures, at 510 and 510 eV. The structures were scaled by 1.000 for PBEsol, which brings the pure host to that functional's own volume. There is no spin–orbit coupling, and no vibration or temperature. Neighbours are listed out to 2.30 Å, or to 1.22 times the nearest one's distance if that is more.", "known_errors": "No segregation energy has been checked against a measurement. Wider or longer cells moved ten guests' energies by 0.003 eV (3%) on average, and at most by 0.019. A search with about three times the starts, and harder shakes, changed one of 32 cases drawn at random by over 0.01 eV: an interstitial H, by 0.08. None of those guests had a lone pair.", "doubts": ["Some of these results are doubtful; see the notes after them."], "segregation_energy_on_the_site_nearest_the_fault's_middle_eV": {"r2SCAN": -0.005, "HSE06": -0.001, "PBEsol": -0.019}, "agreement": "A method is within 0.01 of zero, so the sign is unsure. They span 0.018, or 216% of their mean size.", "lowest_site_near_the_fault": {"height_ang": 2.83, "segregation_energy_eV": {"r2SCAN": -0.008, "HSE06": -0.006, "PBEsol": -0.01}}, "sites": [{"height_ang": 0.31, "segregation_energy_eV": {"r2SCAN": -0.005, "HSE06": -0.001, "PBEsol": -0.019}, "r2SCAN": {"without_the_guest": {"stacking": "cubic", "neighbours_ang": "3 C at 1.884, 1 C at 1.889", "bader_charge_e": 2.89}, "neighbours_ang": "2 C at 1.557", "move_off_the_site_ang": 0.46, "bader_charge_e": -0.84, "moment_muB": 0.0, "gap_on_a_mesh_that_misses_the_band_edges_eV": 1.59}}, {"height_ang": -2.21, "segregation_energy_eV": {"r2SCAN": -0.005, "HSE06": -0.002, "PBEsol": -0.012}, "r2SCAN": {"without_the_guest": {"stacking": "cubic", "neighbours_ang": "3 C at 1.884, 1 C at 1.889", "bader_charge_e": 2.89}, "neighbours_ang": "2 C at 1.558", "move_off_the_site_ang": 0.46, "bader_charge_e": -0.84, "moment_muB": 0.0, "gap_on_a_mesh_that_misses_the_band_edges_eV": 1.65}}, {"height_ang": 2.83, "segregation_energy_eV": {"r2SCAN": -0.008, "HSE06": -0.006, "PBEsol": -0.01}, "r2SCAN": {"without_the_guest": {"stacking": "hexagonal", "neighbours_ang": "3 C at 1.886, 1 C at 1.894", "bader_charge_e": 2.89}, "neighbours_ang": "2 C at 1.552", "move_off_the_site_ang": 0.46, "bader_charge_e": -0.85, "moment_muB": 0.0, "gap_on_a_mesh_that_misses_the_band_edges_eV": 1.68}}, {"height_ang": -4.72, "segregation_energy_eV": {"r2SCAN": -0.005}, "r2SCAN": {"without_the_guest": {"stacking": "cubic", "neighbours_ang": "3 C at 1.883, 1 C at 1.889", "bader_charge_e": 2.9}, "neighbours_ang": "2 C at 1.550", "move_off_the_site_ang": 0.45, "bader_charge_e": -0.85, "moment_muB": -0.0, "gap_on_a_mesh_that_misses_the_band_edges_eV": 1.66}}, {"height_ang": -9.76, "segregation_energy_eV": {"r2SCAN": 0.017}, "r2SCAN": {"without_the_guest": {"stacking": "cubic", "neighbours_ang": "3 C at 1.883, 1 C at 1.888", "bader_charge_e": 2.9}, "neighbours_ang": "2 C at 1.550", "move_off_the_site_ang": 0.45, "bader_charge_e": -0.85, "moment_muB": -0.0, "gap_on_a_mesh_that_misses_the_band_edges_eV": 1.65}}, {"height_ang": 10.39, "role": "the reference", "stands_at_eV": 0.0, "r2SCAN": {"without_the_guest": {"stacking": "hexagonal", "neighbours_ang": "3 C at 1.886, 1 C at 1.894", "bader_charge_e": 2.89}, "neighbours_ang": "1 C at 1.550, 1 C at 1.557", "move_off_the_site_ang": 0.46, "bader_charge_e": -0.85, "moment_muB": 0.0, "gap_on_a_mesh_that_misses_the_band_edges_eV": 1.68}}], "relaxation_volume_at_the_reference_from_the_cell's_pressure_r2SCAN_ang3": 1.1, "clean_fault_r2SCAN": {"energy_mJ_per_m2": 15.4, "expansion_along_the_normal_ang": -0.001, "volume_for_each_site_ang3": 10.33}, "perfect_crystal_r2SCAN": {"space_group": "P6_3mc (186)", "unstrained_cell_to_which_the_indices_refer": {"a_ang": 3.078, "b_ang": 3.078, "c_ang": 10.076, "alpha": 90.0, "beta": 90.0, "gamma": 120.0}, "bulk_modulus_at_fixed_shape_and_sites_GPa": 227, "unstrained_gap_eV": 2.61}, "structures_r2SCAN": {"about": "The atoms are those nearest the guest, in Å from it, with z along the fault's normal.", "cell_ang": [[9.233, -5.331, 0.0], [0.0, 10.661, 0.0], [0.0, 0.0, 22.671]], "at_a_height_of_0.31_ang": ["O 0.000 0.000 0.000", "C -1.389 -0.571 -0.412", "C 1.389 -0.571 -0.412", "C 0.000 0.386 2.412", "C 0.000 2.403 -0.444", "Si -1.518 -2.327 0.263", "Si 1.518 -2.327 0.263", "Si -1.515 -0.517 -2.297", "Si 1.515 -0.517 -2.297", "Si 2.980 0.388 0.268", "Si -2.980 0.388 0.268", "Si 0.000 -1.411 2.796", "Si 0.000 2.168 -2.270", "C 0.000 -3.212 -0.374", "C 0.000 -1.415 -2.924", "Si 1.551 3.063 0.272", "Si -1.551 3.063 0.272", "Si 1.547 1.284 2.804", "Si -1.547 1.284 2.804"], "at_the_reference": ["O 0.000 0.000 0.000", "C 1.185 -0.684 -0.727", "C -0.192 0.111 1.541", "C -2.081 -0.817 -0.983", "C -0.333 2.212 -0.983", "Si 1.293 -0.746 2.282", "Si 1.207 -2.502 -0.222", "Si 2.770 0.206 -0.222", "Si -1.819 -0.728 2.184", "Si -0.279 1.940 2.184", "Si 1.144 -0.660 -2.705", "Si 1.227 2.872 -0.272", "Si -1.873 -2.498 -0.272", "C 2.799 0.182 1.658", "C 1.242 -2.514 1.658", "Si -3.423 0.201 -0.269", "Si -1.885 2.865 -0.270", "Si -1.894 -0.692 -2.803", "Si -0.347 1.987 -2.803"]}, "notes_on_the_results": {"doubts": ["Though O has no moment, these aren't closed shells, as two carbon atoms beside it carry opposite moments of about 0.5 μB."]}, "run_times": ["r²SCAN relaxation of the perfect crystal, in the DFT code (8 atoms): 12 s on 8 vCPUs (AMD EPYC).", "r²SCAN relaxation of a fault, with single points of it and of the perfect crystal, in the DFT code (18 atoms): 62 s on 16 vCPUs (Intel Xeon).", "a search of a guest's sites and forms on the learned potential PET-MAD (216 atoms): 116 s on 16 vCPUs (Intel Xeon).", "r²SCAN runs of the wide cell without a guest, in the DFT code, 2 runs (216 atoms): 13 to 62 s each on 16 vCPUs (AMD EPYC).", "r²SCAN relaxation and single point of a guest at one site, in the DFT code, 48 runs (216 atoms): 474 to 1,269 s each on 16 vCPUs (AMD EPYC, AMD EPYC 9755, Intel Xeon, Intel Xeon Platinum 8375C).", "HSE06 single points on r²SCAN's structures, in the DFT code (216 atoms): 49 s on one H100.", "PBEsol search for the perfect crystal's volume, in the DFT code (8 atoms): 4 s on 8 vCPUs (AMD EPYC).", "PBEsol single points on r²SCAN's structures, in the DFT code, 4 runs (216 atoms): 163 to 219 s each on 16 vCPUs (AMD EPYC 9755)."]}